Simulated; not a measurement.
{"series": "The 180° wall on (11-20), the armchair inversion boundary, in AlN alloyed with In, in arrangement 1", "what_changes": "the share of its Al that is replaced", "about": "These values are gathered from the members' own records, and the series may have further members that aren't given here. A pair of members is compared in the methods that have both. The methods disagree on it if two put it in opposite orders, each by more than any stated margin, and it's otherwise too close to tell if one is within that margin. Signs are counted likewise. A percentage is null where the mean size is within the margin. Agreement between methods doesn't show that they're right.", "quantities": [{"quantity": "the wall's energy, in mJ/m²", "methods_and_checks": ["Plane-wave PAW DFT at 0 K in the DFT code. The structures are r²SCAN+rVV10's, and the other methods are single points on those, scaled to their own lattices. No directly measured wall energy was found to check these against."], "members": [{"member": "8.3%", "r²SCAN+rVV10": 290.0, "r²SCAN": 275.0, "PBEsol": 286.0, "LDA": 302.0, "HSE06": 278.0}, {"member": "25.0%", "r²SCAN+rVV10": 311.0, "r²SCAN": 295.0, "PBEsol": 296.0, "LDA": 315.0, "HSE06": 292.0}, {"member": "41.7%", "r²SCAN+rVV10": 278.0, "r²SCAN": 262.0, "PBEsol": 264.0, "LDA": 282.0, "HSE06": 258.0}, {"member": "58.3%", "r²SCAN+rVV10": 298.0, "r²SCAN": 281.0, "PBEsol": 277.0, "LDA": 297.0, "HSE06": 274.0}, {"member": "75.0%", "r²SCAN+rVV10": 281.0, "r²SCAN": 265.0, "PBEsol": 258.0, "LDA": 279.0, "HSE06": 256.0}, {"member": "91.7%", "r²SCAN+rVV10": 269.0, "r²SCAN": 252.0, "PBEsol": 242.0, "LDA": 262.0, "HSE06": 242.0}], "agreement": {"margin": 10.0, "all methods": {"on_each_member's_sign": {"agree": 6, "disagree": 0}, "on_each_pair's_order": {"agree": 10, "disagree": 0, "too_close_to_tell": 5}}, "r²SCAN against r²SCAN+rVV10": {"on_each_member's_sign": {"agree": 6, "disagree": 0}, "on_each_pair's_order": {"agree": 11, "disagree": 0, "too_close_to_tell": 4}, "mean_difference": -16.2, "mean_absolute_difference_as_percent_of_the_mean_size": 5.6, "mean_absolute_difference_in_changes_between_members_as_percent_of_their_mean_size": 4.7}, "PBEsol against r²SCAN+rVV10": {"on_each_member's_sign": {"agree": 6, "disagree": 0}, "on_each_pair's_order": {"agree": 10, "disagree": 0, "too_close_to_tell": 5}, "mean_difference": -17.3, "mean_absolute_difference_as_percent_of_the_mean_size": 6.0, "mean_absolute_difference_in_changes_between_members_as_percent_of_their_mean_size": 53.0}, "LDA against r²SCAN+rVV10": {"on_each_member's_sign": {"agree": 6, "disagree": 0}, "on_each_pair's_order": {"agree": 11, "disagree": 0, "too_close_to_tell": 4}, "mean_difference": 1.67, "mean_absolute_difference_as_percent_of_the_mean_size": 1.7, "mean_absolute_difference_in_changes_between_members_as_percent_of_their_mean_size": 42.3}, "HSE06 against r²SCAN+rVV10": {"on_each_member's_sign": {"agree": 6, "disagree": 0}, "on_each_pair's_order": {"agree": 11, "disagree": 0, "too_close_to_tell": 4}, "mean_difference": -21.2, "mean_absolute_difference_as_percent_of_the_mean_size": 7.4, "mean_absolute_difference_in_changes_between_members_as_percent_of_their_mean_size": 34.8}}}, {"quantity": "the mean barrier to one step of the wall, in mJ/m²", "methods_and_checks": ["Plane-wave PAW DFT at 0 K in the DFT code. The structures are r²SCAN+rVV10's, and the other methods are single points on those, scaled to their own lattices. These barriers are for a periodic cell, and none has been checked against a measurement. In AlN eight defects' effects on one changed by 100% of their mean size, on average, in a cell of twice the area. The wall was held flat, so that all the rows of atoms in one plane reverse together. A wall that moves row by row meets lower barriers."], "members": [{"member": "8.3%", "r²SCAN+rVV10": 315.0, "r²SCAN": 314.0, "PBEsol": 288.0, "LDA": 303.0, "HSE06": 311.0}, {"member": "25.0%", "r²SCAN+rVV10": 291.0, "r²SCAN": 290.0, "PBEsol": 267.0, "LDA": 281.0, "HSE06": 289.0}, {"member": "41.7%", "r²SCAN+rVV10": 313.0, "r²SCAN": 313.0, "PBEsol": 290.0, "LDA": 305.0, "HSE06": 313.0}, {"member": "58.3%", "r²SCAN+rVV10": 285.0, "r²SCAN": 286.0, "PBEsol": 265.0, "LDA": 279.0, "HSE06": 289.0}, {"member": "75.0%", "r²SCAN+rVV10": 269.0, "r²SCAN": 270.0, "PBEsol": 253.0, "LDA": 267.0, "HSE06": 275.0}, {"member": "91.7%", "r²SCAN+rVV10": 222.0, "r²SCAN": 223.0, "PBEsol": 213.0, "LDA": 224.0, "HSE06": 229.0}], "agreement": {"margin": 10.0, "all methods": {"on_each_member's_sign": {"agree": 6, "disagree": 0}, "on_each_pair's_order": {"agree": 13, "disagree": 0, "too_close_to_tell": 2}}, "r²SCAN against r²SCAN+rVV10": {"on_each_member's_sign": {"agree": 6, "disagree": 0}, "on_each_pair's_order": {"agree": 13, "disagree": 0, "too_close_to_tell": 2}, "mean_difference": 0.167, "mean_absolute_difference_as_percent_of_the_mean_size": 0.3, "mean_absolute_difference_in_changes_between_members_as_percent_of_their_mean_size": 2.8}, "PBEsol against r²SCAN+rVV10": {"on_each_member's_sign": {"agree": 6, "disagree": 0}, "on_each_pair's_order": {"agree": 13, "disagree": 0, "too_close_to_tell": 2}, "mean_difference": -19.8, "mean_absolute_difference_as_percent_of_the_mean_size": 7.0, "mean_absolute_difference_in_changes_between_members_as_percent_of_their_mean_size": 19.4}, "LDA against r²SCAN+rVV10": {"on_each_member's_sign": {"agree": 6, "disagree": 0}, "on_each_pair's_order": {"agree": 13, "disagree": 0, "too_close_to_tell": 2}, "mean_difference": -6.0, "mean_absolute_difference_as_percent_of_the_mean_size": 2.4, "mean_absolute_difference_in_changes_between_members_as_percent_of_their_mean_size": 15.9}, "HSE06 against r²SCAN+rVV10": {"on_each_member's_sign": {"agree": 6, "disagree": 0}, "on_each_pair's_order": {"agree": 13, "disagree": 0, "too_close_to_tell": 2}, "mean_difference": 1.83, "mean_absolute_difference_as_percent_of_the_mean_size": 1.4, "mean_absolute_difference_in_changes_between_members_as_percent_of_their_mean_size": 13.8}}}]}